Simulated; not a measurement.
{"series": "Wet etching by F⁻, with 4 further water molecules: SiF₃ bound to SiH₃ through a bridge", "what_changes": "the bridge", "about": "These values are gathered from the members' own records, and the series may have further members that aren't given here. A pair of members is compared in the methods that have both. The methods disagree on it if two put it in opposite orders, each by more than any stated margin, and it's otherwise too close to tell if one is within that margin. Signs are counted likewise. A percentage is null where the mean size is within the margin. Agreement between methods doesn't show that they're right.", "quantities": [{"quantity": "the free-energy barrier at 25 °C, in kJ/mol, as the largest rise from the separate reactants, their complex or an intermediate", "methods_and_checks": ["Each cluster is a free molecule, whose name gives the bond that breaks after a dash, or as atoms 1 and 2 of its SMILES, and one step's rate isn't a film's etch rate. The functionals' values are def2-TZVPD single points by PySCF 2.15.1, in SMD water unless another continuum is named, on B3LYP-D4's structures, which a learned potential proposed, and with B3LYP-D4's vibrations. Any CCSD(T) is Psi4 1.11's DLPNO, with MP2's correction to the basis limit and ωB97M-V's solvation. The separate reactants are the cluster alone, and the etchant with its waters, each at 1 mol/L but for water, which is pure. Every method's barrier is along the path whose top is the lowest found by ωB97M-V, though it may start from a minimum beside that path, and every method's highest free energy is on that same path, which needn't be the lowest by the other methods. These calculations missed their check against measurements. ωB97M-V's barriers are 13 kJ/mol (17%) off on average for molecules in water, and order 49 of 53 clearly different pairs rightly, but its differences are about as far off as the measured ones are large. Against films' etch rates it's 27 kJ/mol (30%) off for Si, Ge and their compounds, and 44 (54%) too low for metals' oxides. It orders only 24 of 35 clear pairs of films rightly, and wrongly makes nitride faster than silica in dilute HF, and Ge slower than Si in H₂O₂."], "members": [{"member": "SiF₃–OSiH₃", "note": "Associative. Its record lists a doubt.", "ωB97M-V": 41.4, "PBE0-D3(BJ)": 43.9, "r²SCAN-D4": 36.5, "LC-ωPBE-D3(BJ)": 46.7, "CCSD(T)": 46.4, "ωB97M-V in C-PCM": 42.5}, {"member": "SiF₃–NHSiH₃", "note": "Associative.", "ωB97M-V": 45.8, "PBE0-D3(BJ)": 40.5, "r²SCAN-D4": 34.9, "LC-ωPBE-D3(BJ)": 42.8, "CCSD(T)": 52.5, "ωB97M-V in C-PCM": 41.0}, {"member": "SiF₃–N(SiH₃)₂", "note": "Associative.", "ωB97M-V": 54.9, "PBE0-D3(BJ)": 51.9, "r²SCAN-D4": 45.5, "LC-ωPBE-D3(BJ)": 55.4, "ωB97M-V in C-PCM": 58.6}], "agreement": {"margin": 4.0, "all methods": {"on_each_member's_sign": {"agree": 3, "disagree": 0}, "on_each_pair's_order": {"agree": 2, "disagree": 0, "too_close_to_tell": 1}}, "PBE0-D3(BJ) against ωB97M-V": {"on_each_member's_sign": {"agree": 3, "disagree": 0}, "on_each_pair's_order": {"agree": 2, "disagree": 0, "too_close_to_tell": 1}, "mean_difference": -1.93, "mean_absolute_difference_as_percent_of_the_mean_size": 7.6, "mean_absolute_difference_in_changes_between_members_as_percent_of_their_mean_size": 57.8}, "r²SCAN-D4 against ωB97M-V": {"on_each_member's_sign": {"agree": 3, "disagree": 0}, "on_each_pair's_order": {"agree": 2, "disagree": 0, "too_close_to_tell": 1}, "mean_difference": -8.4, "mean_absolute_difference_as_percent_of_the_mean_size": 17.7, "mean_absolute_difference_in_changes_between_members_as_percent_of_their_mean_size": 44.4}, "LC-ωPBE-D3(BJ) against ωB97M-V": {"on_each_member's_sign": {"agree": 3, "disagree": 0}, "on_each_pair's_order": {"agree": 2, "disagree": 0, "too_close_to_tell": 1}, "mean_difference": 0.933, "mean_absolute_difference_as_percent_of_the_mean_size": 6.2, "mean_absolute_difference_in_changes_between_members_as_percent_of_their_mean_size": 61.5}, "ωB97M-V in C-PCM against ωB97M-V": {"on_each_member's_sign": {"agree": 3, "disagree": 0}, "on_each_pair's_order": {"agree": 2, "disagree": 0, "too_close_to_tell": 1}, "mean_difference": 0.0, "mean_absolute_difference_as_percent_of_the_mean_size": 6.8, "mean_absolute_difference_in_changes_between_members_as_percent_of_their_mean_size": 63.0}, "CCSD(T) against ωB97M-V": {"on_each_member's_sign": {"agree": 2, "disagree": 0}, "on_each_pair's_order": {"agree": 1, "disagree": 0}, "mean_difference": 5.85, "mean_absolute_difference_as_percent_of_the_mean_size": 13.4, "mean_absolute_difference_in_changes_between_members_as_percent_of_their_mean_size": 38.6}}}, {"quantity": "the path's highest free energy above the separate reactants at 25 °C, in kJ/mol", "methods_and_checks": ["Each cluster is a free molecule, whose name gives the bond that breaks after a dash, or as atoms 1 and 2 of its SMILES, and one step's rate isn't a film's etch rate. The functionals' values are def2-TZVPD single points by PySCF 2.15.1, in SMD water unless another continuum is named, on B3LYP-D4's structures, which a learned potential proposed, and with B3LYP-D4's vibrations. Any CCSD(T) is Psi4 1.11's DLPNO, with MP2's correction to the basis limit and ωB97M-V's solvation. The separate reactants are the cluster alone, and the etchant with its waters, each at 1 mol/L but for water, which is pure. Every method's barrier is along the path whose top is the lowest found by ωB97M-V, though it may start from a minimum beside that path, and every method's highest free energy is on that same path, which needn't be the lowest by the other methods. These calculations missed their check against measurements. ωB97M-V's barriers are 13 kJ/mol (17%) off on average for molecules in water, and order 49 of 53 clearly different pairs rightly, but its differences are about as far off as the measured ones are large. Against films' etch rates it's 27 kJ/mol (30%) off for Si, Ge and their compounds, and 44 (54%) too low for metals' oxides. It orders only 24 of 35 clear pairs of films rightly, and wrongly makes nitride faster than silica in dilute HF, and Ge slower than Si in H₂O₂."], "members": [{"member": "SiF₃–OSiH₃", "ωB97M-V": 41.4, "PBE0-D3(BJ)": 43.9, "r²SCAN-D4": 36.5, "LC-ωPBE-D3(BJ)": 46.7, "CCSD(T)": 46.4, "ωB97M-V in C-PCM": 42.5}, {"member": "SiF₃–NHSiH₃", "ωB97M-V": 39.2, "PBE0-D3(BJ)": 39.2, "r²SCAN-D4": 33.5, "LC-ωPBE-D3(BJ)": 42.8, "CCSD(T)": 43.5, "ωB97M-V in C-PCM": 38.9}, {"member": "SiF₃–N(SiH₃)₂", "ωB97M-V": 47.9, "PBE0-D3(BJ)": 51.9, "r²SCAN-D4": 45.5, "LC-ωPBE-D3(BJ)": 55.4, "ωB97M-V in C-PCM": 48.9}], "agreement": {"margin": 4.0, "all methods": {"on_each_member's_sign": {"agree": 3, "disagree": 0}, "on_each_pair's_order": {"agree": 2, "disagree": 0, "too_close_to_tell": 1}}, "PBE0-D3(BJ) against ωB97M-V": {"on_each_member's_sign": {"agree": 3, "disagree": 0}, "on_each_pair's_order": {"agree": 2, "disagree": 0, "too_close_to_tell": 1}, "mean_difference": 2.17, "mean_absolute_difference_as_percent_of_the_mean_size": 5.1, "mean_absolute_difference_in_changes_between_members_as_percent_of_their_mean_size": 46.0}, "r²SCAN-D4 against ωB97M-V": {"on_each_member's_sign": {"agree": 3, "disagree": 0}, "on_each_pair's_order": {"agree": 2, "disagree": 0, "too_close_to_tell": 1}, "mean_difference": -4.33, "mean_absolute_difference_as_percent_of_the_mean_size": 10.1, "mean_absolute_difference_in_changes_between_members_as_percent_of_their_mean_size": 37.9}, "LC-ωPBE-D3(BJ) against ωB97M-V": {"on_each_member's_sign": {"agree": 3, "disagree": 0}, "on_each_pair's_order": {"agree": 2, "disagree": 0, "too_close_to_tell": 1}, "mean_difference": 5.47, "mean_absolute_difference_as_percent_of_the_mean_size": 12.8, "mean_absolute_difference_in_changes_between_members_as_percent_of_their_mean_size": 44.8}, "ωB97M-V in C-PCM against ωB97M-V": {"on_each_member's_sign": {"agree": 3, "disagree": 0}, "on_each_pair's_order": {"agree": 2, "disagree": 0, "too_close_to_tell": 1}, "mean_difference": 0.6, "mean_absolute_difference_as_percent_of_the_mean_size": 1.9, "mean_absolute_difference_in_changes_between_members_as_percent_of_their_mean_size": 16.1}, "CCSD(T) against ωB97M-V": {"on_each_member's_sign": {"agree": 2, "disagree": 0}, "on_each_pair's_order": {"agree": 0, "disagree": 0, "too_close_to_tell": 1}, "mean_difference": 4.65, "mean_absolute_difference_as_percent_of_the_mean_size": 11.5, "mean_absolute_difference_in_changes_between_members_as_percent_of_their_mean_size": null}}}]}